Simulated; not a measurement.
{"property": "local vibrational modes of a defect", "host": "rhombohedral LaAlO₃", "formula": "LaAlO3", "defect": "an interstitial H paired with an interstitial H", "symbol": "H_i–H_i", "charge": "+2", "space_group_of_the_host": "R-3c", "series": ["Local modes of an interstitial H paired with another defect, in rhombohedral LaAlO₃", "Local modes of H_i–H_i in rhombohedral LaAlO₃, by charge", "Local modes of H_i–H_i(+2) across hosts"], "method": "Every value is calculated by DFT, and not measured, in the plane-wave PAW program VASP 6.6.1, and is in the meta-GGA r²SCAN unless it's under another method's name. The cell has 80 sites, on the lattice of r²SCAN in our DFT code, with one mean-value k-point, a cutoff of 500 eV and the PAW files Al, H_GW, La_GW and O_GW_new. Its charge has a uniform background, and its forces no correction for that. Each run began with a rough one in PBEsol, from neutral atoms, whose mismatch in charge can set off a BRMIX warning there. The form and spin that it starts from were the lowest at this charge in HSE06, in a search of many sites, shapes and spins in our DFT code, on an earlier build, in which this charge is stable for some Fermi levels. That leaves out states whose carrier spreads into the host's bands. Such a search misses a lower form in about 4% of cases. r²SCAN relaxed that start, and moved each light atom (H#2 and H#1) by ±0.02 Å along three axes. The other force constants began as the perfect supercell's in r²SCAN, with guessed springs for new bonds. Those that a local mode needs were then calculated, by further moves along it, until at least 95% of it lay along calculated moves. That analysis is by our own code. To compare methods, the screened hybrid HSE06 and the GGAs PBEsol and RPBE were each set to relax the defect in that cell, and to move it there along the highest of those modes, up to three (only the highest of a degenerate set), allowing for a small change in their shape. All keep that one lattice. Each method's own would change its values. There is no dispersion term, spin–orbit coupling, temperature or zero-point expansion of the lattice.", "lab_check": "For modes of H, r²SCAN passed a check against 43 measured lines, mostly stretches, in Si, Ge, III–V and II–VI compounds and oxides. Taking the anharmonic fundamental where one is given, it was 3.3% off on average and 12% at worst, and its changes between defects in one host were 15% off, with the right sign in all 61 that were over 3%. Ten of those stretches have only a harmonic value, which was 5% too high on average. With the same anharmonic shifts, HSE06 was about 4% off (mostly too high), PBEsol 6% (mostly too low) and RPBE 3%. Over both H and heavier atoms, 45 isotope shifts were 4.6% off. Most of the measured lines were read in abstracts, reviews and tables, and no mode in a gap of the host's bands was among them.", "known_error": "In 95 defects in oxides, nitrides and other crystals with wide gaps, a cell of about twice this size changed local modes by 0.5% on average and 2.6% at most, but for one that relaxed otherwise. A 2×2×2 k-mesh changed those of about 120 defects by 0.2% on average and 3% at most. Harder PAW files at 950 eV changed 115 defects' modes by 0.5% on average and 7% at most. Moving every atom changed three defects' by at most 0.2%. A mode near a band's edge can count as local in one cell and not in another, and one can be missed if it's weakly localised, above all in a gap, or if it lies mostly on a displaced neighbour. Under 1,000 cm⁻¹ HSE06's values, which come from its forces, are now and then rough. ", "definitions": "A local mode here lies outside the perfect crystal's phonon bands (over 1% above their top, or in a gap and 2.5% clear of them), and has at least 30% of its kinetic energy on the light atoms and their neighbours. The defect's other atoms may have modes of their own, which are given apart, and only where they were calculated and lie over 2% above the bands. The point group is that of the atoms within about 3 Å of the defect, to 0.05 Å. Modes that it makes degenerate are given as one, at their mean, since the cell's shape and its k-points can split them, and can lower the point group too. Wavenumbers are harmonic unless they're called anharmonic, and are for each element's commonest isotope. Whether a mode shows in infrared absorption or Raman scattering isn't calculated. A light atom's force constants and own wavenumbers are with every other atom held, along its three principal axes, and aren't lines of a spectrum. Its quartiles are those of the wavenumbers among which its kinetic energy along that axis is shared once all atoms move. Inside the host's bands these are rough, since they rest mostly on the perfect crystal's force constants, and are no sharp lines. A small v is a vacancy.", "structure_in_r²SCAN": {"shape": "One H lies between the sites, with 1 O at 0.98 Å. One H lies between the sites, with 1 O at 0.98 Å. Those two atoms are 2.25 Å apart.", "point_group": "Ci", "atoms_Å": {"H#1": "0.000 0.000 0.000", "H#2": "-1.712 -0.831 1.200", "O#3": "-2.338 -1.248 1.821", "O#4": "0.624 0.418 -0.623", "La#5": "-0.858 1.346 1.827", "La#6": "-0.856 -2.175 -0.628", "O#7": "-1.962 0.168 -0.313", "O#8": "0.247 -0.997 1.511"}, "largest_force_left_eV/Å": 0.007}, "electrons_in_r²SCAN": {"net_spin_μB": 0, "least_gap_within_one_spin_at_the_k_point_eV": 4.74, "energies_of_other_net_spins_above_it_unrelaxed_eV": {"2 μB": 4.75}}, "top_of_the_host's_phonon_bands_in_r²SCAN": "767 cm⁻¹, from the force constants of a perfect cell of 160 sites. Those lack the long-range field of the longest longitudinal optical waves, which may lie higher, or in a gap. Without that field a gap among the optical bands can also close, and a mode in it then isn't listed.", "local_modes": [{"r²SCAN_wavenumber_cm⁻¹": 3432, "degeneracy": 1, "lies": "348% above the host's phonon bands", "motion": "It's shared by H#1 and H#2.", "shares_of_its_kinetic_energy": {"H#2": 0.51, "H#1": 0.44, "O#3": 0.03, "O#4": 0.03}, "moves_for_a_longest_of_1": {"H#1": "-0.62 -0.38 0.57", "H#2": "0.67 0.41 -0.62", "O#3": "-0.04 -0.03 0.04", "O#4": "0.04 0.02 -0.04"}, "changes_of_bonds_with_those_moves": {"H#2–O#3": 1.06, "H#2–La#5": -0.45, "H#2–La#6": -0.47, "H#1–O#4": 0.99, "H#1–La#6": -0.42, "H#1–La#5": -0.44}, "direction_of_H#2's_move": "52° from the c axis", "isotopes_in_r²SCAN": [{"change": "D in place of H at H#2 and H#1", "wavenumber_cm⁻¹": 2498, "shift_cm⁻¹": -934.6, "ratio_of_H's_to_D's": 1.374}], "by_method_cm⁻¹": {"r²SCAN": 3432, "HSE06": 3492, "PBEsol": 3155, "RPBE": 3288}, "methods'_range_as_%_of_their_mean": 10.1}, {"r²SCAN_wavenumber_cm⁻¹": 3399, "degeneracy": 1, "lies": "343% above the host's phonon bands", "motion": "It's shared by H#1 and H#2.", "shares_of_its_kinetic_energy": {"H#1": 0.51, "H#2": 0.44, "O#4": 0.03, "O#3": 0.03}, "moves_for_a_longest_of_1": {"H#1": "-0.66 -0.42 0.62", "H#2": "-0.62 -0.39 0.58", "O#3": "0.04 0.02 -0.04", "O#4": "0.04 0.03 -0.04"}, "changes_of_bonds_with_those_moves": {"H#2–O#3": -0.99, "H#2–La#5": 0.42, "H#2–La#6": 0.44, "H#1–O#4": 1.06, "H#1–La#6": -0.45, "H#1–La#5": -0.47}, "direction_of_H#1's_move": "52° from the c axis", "isotopes_in_r²SCAN": [{"change": "D in place of H at H#2 and H#1", "wavenumber_cm⁻¹": 2474, "shift_cm⁻¹": -925.1, "ratio_of_H's_to_D's": 1.374}], "by_method_cm⁻¹": {"r²SCAN": 3399, "HSE06": 3464, "PBEsol": 3113, "RPBE": 3255}, "methods'_range_as_%_of_their_mean": 10.6}, {"r²SCAN_wavenumber_cm⁻¹": 1153, "degeneracy": 1, "lies": "50% above the host's phonon bands", "motion": "It's shared by H#1 and H#2.", "shares_of_its_kinetic_energy": {"H#1": 0.5, "H#2": 0.48}, "moves_for_a_longest_of_1": {"H#1": "-0.02 0.84 0.54", "H#2": "-0.02 0.82 0.53"}, "changes_of_bonds_with_those_moves": {"H#2–La#5": -0.88, "H#2–La#6": 0.87, "H#1–La#6": 0.89, "H#1–La#5": -0.89}, "direction_of_H#1's_move": "57° from the c axis", "isotopes_in_r²SCAN": [{"change": "D in place of H at H#2 and H#1", "wavenumber_cm⁻¹": 830, "shift_cm⁻¹": -323.5, "ratio_of_H's_to_D's": 1.39}], "by_method_cm⁻¹": {"r²SCAN": 1153, "HSE06": 1160, "PBEsol": 1153, "RPBE": 1134}, "methods'_range_as_%_of_their_mean": 2.2}, {"r²SCAN_wavenumber_cm⁻¹": 1131, "degeneracy": 1, "lies": "48% above the host's phonon bands", "motion": "It's shared by H#1 and H#2.", "shares_of_its_kinetic_energy": {"H#2": 0.5, "H#1": 0.48}, "moves_for_a_longest_of_1": {"H#1": "-0.01 0.82 0.53", "H#2": "0.02 -0.84 -0.54"}, "changes_of_bonds_with_those_moves": {"H#2–La#5": 0.89, "H#2–La#6": -0.88, "H#1–La#6": 0.87, "H#1–La#5": -0.87}, "direction_of_H#2's_move": "57° from the c axis", "isotopes_in_r²SCAN": [{"change": "D in place of H at H#2 and H#1", "wavenumber_cm⁻¹": 808, "shift_cm⁻¹": -323.2, "ratio_of_H's_to_D's": 1.4}]}, {"r²SCAN_wavenumber_cm⁻¹": 886, "degeneracy": 1, "lies": "16% above the host's phonon bands", "motion": "It's shared by H#1 and H#2.", "shares_of_its_kinetic_energy": {"H#1": 0.37, "H#2": 0.35}, "moves_for_a_longest_of_1": {"H#1": "0.76 -0.34 0.55", "H#2": "0.74 -0.33 0.55"}, "changes_of_bonds_with_those_moves": {"H#2–La#5": -0.11, "H#1–La#6": 0.11}, "direction_of_H#1's_move": "56° from the c axis", "isotopes_in_r²SCAN": [{"change": "D in place of H at H#2 and H#1", "no_value": "It then mixes with other modes, or no longer counts as local."}]}], "light_atoms_in_r²SCAN": [{"atom": "H#2", "neighbours_Å": {"O#3": 0.976, "La#5": 2.42, "La#6": 2.426}, "nearest_N_O_or_F_that_it_faces": "O#7, at 1.83 Å from it and 2.59 Å from O#3, with an angle of 132° at the H", "principal_axes": [{"axis": "-0.67 -0.41 0.62", "force_constant_eV/Å²": 40.8, "own_wavenumber_cm⁻¹": 3318, "quartiles_cm⁻¹": [3400, 3430, 3430]}, {"axis": "-0.02 0.84 0.54", "force_constant_eV/Å²": 4.75, "own_wavenumber_cm⁻¹": 1132, "quartiles_cm⁻¹": [1130, 1130, 1150]}, {"axis": "-0.74 0.35 -0.57", "force_constant_eV/Å²": 1.84, "own_wavenumber_cm⁻¹": 704, "quartiles_cm⁻¹": [440, 740, 890]}], "harmonic_zero_point_energy_saved_by_D_meV": 90}, {"atom": "H#1", "neighbours_Å": {"O#4": 0.976, "La#6": 2.421, "La#5": 2.426}, "nearest_N_O_or_F_that_it_faces": "O#8, at 1.83 Å from it and 2.59 Å from O#4, with an angle of 132° at the H", "principal_axes": [{"axis": "-0.67 -0.41 0.62", "force_constant_eV/Å²": 40.7, "own_wavenumber_cm⁻¹": 3316, "quartiles_cm⁻¹": [3400, 3400, 3430]}, {"axis": "-0.02 0.84 0.55", "force_constant_eV/Å²": 4.75, "own_wavenumber_cm⁻¹": 1132, "quartiles_cm⁻¹": [1130, 1130, 1150]}, {"axis": "-0.75 0.35 -0.56", "force_constant_eV/Å²": 1.85, "own_wavenumber_cm⁻¹": 707, "quartiles_cm⁻¹": [460, 750, 890]}], "harmonic_zero_point_energy_saved_by_D_meV": 90}], "bonds_by_method_Å": {"H#2–O#3": {"r²SCAN": 0.976, "HSE06": 0.974, "PBEsol": 1.0, "RPBE": 0.987}, "H#2···O#7": {"r²SCAN": 1.83, "HSE06": 1.832, "PBEsol": 1.8, "RPBE": 1.827}, "H#1–O#4": {"r²SCAN": 0.976, "HSE06": 0.974, "PBEsol": 1.0, "RPBE": 0.987}, "H#1···O#8": {"r²SCAN": 1.827, "HSE06": 1.829, "PBEsol": 1.796, "RPBE": 1.825}}, "host_crystal": {"primitive_cell_Å": ["-2.6844 1.5498 4.3704", "-2.6844 -1.5498 -4.3704", "0.0000 -3.0997 4.3704"], "supercell_matrices": {"80 sites": [[0, 0, 2], [2, 0, 0], [0, 2, 0]]}}, "run_times": ["r²SCAN relaxation, force constants and local modes, in VASP, in the small cell (82 atoms): 9,224 s on 16 vCPUs (AMD EPYC).", "HSE06 relaxation and displacements, in VASP, in the small cell (82 atoms): 4,381 s on 32 vCPUs (AMD EPYC).", "PBEsol relaxation and displacements, in VASP, in the small cell (82 atoms): 1,348 s on 16 vCPUs (AMD EPYC).", "RPBE relaxation and displacements, in VASP, in the small cell (82 atoms): 1,512 s on 16 vCPUs (AMD EPYC).", "r²SCAN single point at another spin, in VASP, in the small cell (82 atoms): 464 s on 16 vCPUs (Intel Xeon)."]}